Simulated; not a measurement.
{"material": "amorphous Si₉₅Sc₅ oxynitride with 23% N", "family": "silicate, aluminate and oxynitride glasses", "design": {"Al": 0, "Mg": 0, "Sr": 0, "La": 0, "Y": 0, "Sc": 5, "Ta": 0, "Ti": 0, "nitrogen": 23}, "nominal_atomic_percent": {"Si": 34.28, "Sc": 1.8, "O": 49.22, "N": 14.7}, "method": "One small cell of this glass, which a learned potential quenched from the melt. r²SCAN in the DFT code relaxed the atoms without spin, in a cell whose volume the potential had set, and HSE06 was run on the result. A gap lies between a cell's highest filled and lowest empty levels at Γ, so tail and defect states count. The formation energy is from the elements' crystals and O₂ and N₂ molecules, with no correction. The quench is many orders of magnitude faster than any real melt's, and the glass has no hydrogen or pores, so a deposited film may be denser or lighter. This composition may crystallise, unmix or lose nitrogen when it is really melted.", "check_against_measurements": "None of these values has been checked against measurements.", "atoms_in_the_cell": {"N": 11, "O": 39, "Sc": 1, "Si": 27}, "shows_crystalline_order": false, "formation_energy_ev_per_atom": -2.435, "r2scan_gap_ev": 3.855, "hse06_gap_ev": 4.998, "relaxation": {"converged": true, "steps": 7, "energy_change_ev": -0.081, "largest_force_left_ev_per_angstrom": 0.033}, "structure_from_the_learned_potential": {"cubic_cell_side_angstrom": 10.144, "positions_angstrom": {"N": [[6.757, 9.02, 8.727], [6.457, 5.335, 7.496], [1.43, 6.227, 8.482], [8.261, 1.244, 9.169], [5.69, 7.879, 6.736], [2.322, 6.421, 3.111], [2.126, 5.5, 5.788], [9.637, 7.109, 4.035], [2.668, 1.643, 9.492], [7.014, 0.393, 6.784], [1.458, 9.199, 3.199]], "O": [[1.44, 1.389, 1.815], [0.31, 3.439, 5.454], [0.004, 8.553, 9.107], [8.987, 3.464, 3.161], [7.383, 0.129, 4.16], [8.64, 3.758, 8.227], [4.534, 2.178, 1.66], [8.06, 5.71, 2.117], [0.071, 1.3, 4.115], [6.453, 3.711, 2.328], [1.794, 3.617, 7.689], [1.657, 3.974, 3.415], [5.056, 6.887, 9.299], [0.98, 1.09, 7.444], [3.985, 9.309, 8.428], [8.003, 2.407, 5.278], [3.138, 3.127, 5.172], [4.067, 4.7, 2.182], [4.284, 9.857, 3.112], [8.335, 3.609, 0.628], [4.645, 5.953, 5.094], [7.152, 6.422, 4.982], [7.671, 8.255, 2.411], [8.468, 8.217, 6.344], [3.614, 1.681, 7.164], [9.043, 5.657, 6.439], [5.355, 4.305, 10.049], [5.386, 1.725, 5.094], [3.172, 8.099, 4.908], [4.168, 9.997, 0.646], [0.253, 2.376, 9.864], [2.909, 0.568, 4.981], [9.198, 0.157, 2.095], [5.475, 1.315, 9.045], [3.856, 5.07, 7.918], [1.96, 3.971, 0.963], [0.046, 7.304, 1.681], [6.506, 0.416, 1.778], [8.772, 6.287, 8.917]], "Sc": [[10.126, 0.34, 8.909]], "Si": [[2.981, 9.445, 4.011], [5.196, 5.331, 8.759], [3.116, 6.477, 4.764], [9.41, 2.659, 4.511], [8.813, 2.782, 9.5], [0.513, 0.466, 2.804], [2.265, 5.19, 7.525], [6.858, 0.608, 8.526], [1.679, 2.405, 0.561], [0.965, 7.519, 3.064], [2.177, 2.067, 7.869], [6.921, 1.199, 5.318], [4.891, 0.579, 1.874], [7.983, 4.113, 2.099], [7.104, 8.849, 6.988], [4.042, 0.554, 9.335], [2.464, 4.828, 2.321], [8.674, 6.865, 5.411], [1.77, 3.995, 5.035], [5.108, 3.712, 1.441], [3.831, 1.746, 5.559], [5.242, 8.239, 8.406], [8.767, 7.076, 2.514], [0.099, 6.992, 8.875], [7.699, 9.865, 2.618], [5.914, 6.326, 6.057], [8.185, 5.229, 7.772]]}}, "structure_relaxed_by_dft": {"cubic_cell_side_angstrom": 10.144, "positions_angstrom": {"N": [[6.76, 9.031, 8.73], [6.457, 5.339, 7.477], [1.415, 6.257, 8.442], [8.267, 1.267, 9.167], [5.696, 7.876, 6.758], [2.311, 6.411, 3.098], [2.132, 5.493, 5.77], [9.63, 7.128, 4.036], [2.657, 1.629, 9.5], [7.026, 0.398, 6.799], [1.462, 9.196, 3.208]], "O": [[1.381, 1.384, 1.796], [0.3, 3.435, 5.446], [10.139, 8.568, 9.108], [9.002, 3.47, 3.155], [7.389, 0.098, 4.172], [8.65, 3.776, 8.212], [4.548, 2.188, 1.663], [8.084, 5.721, 2.097], [0.057, 1.289, 4.109], [6.461, 3.724, 2.327], [1.807, 3.619, 7.668], [1.675, 3.946, 3.417], [5.057, 6.877, 9.297], [0.981, 1.097, 7.436], [4.003, 9.311, 8.45], [7.993, 2.4, 5.249], [3.126, 3.091, 5.19], [4.066, 4.701, 2.181], [4.285, 9.892, 3.137], [8.355, 3.625, 0.616], [4.643, 5.943, 5.091], [7.153, 6.461, 4.972], [7.637, 8.241, 2.409], [8.472, 8.214, 6.377], [3.628, 1.662, 7.196], [9.048, 5.659, 6.427], [5.355, 4.301, 10.042], [5.387, 1.692, 5.104], [3.179, 8.083, 4.902], [4.165, 10.001, 0.662], [0.263, 2.397, 9.824], [2.897, 0.535, 5.037], [9.189, 0.108, 2.106], [5.481, 1.312, 9.069], [3.859, 5.076, 7.907], [1.955, 3.965, 0.963], [0.039, 7.332, 1.693], [6.504, 0.427, 1.798], [8.755, 6.319, 8.887]], "Sc": [[10.129, 0.348, 8.905]], "Si": [[2.985, 9.442, 4.028], [5.204, 5.335, 8.749], [3.125, 6.464, 4.738], [9.406, 2.649, 4.5], [8.826, 2.801, 9.482], [0.491, 0.448, 2.804], [2.268, 5.202, 7.525], [6.864, 0.605, 8.548], [1.662, 2.404, 0.555], [0.96, 7.519, 3.07], [2.184, 2.065, 7.874], [6.933, 1.175, 5.322], [4.888, 0.586, 1.883], [7.997, 4.121, 2.088], [7.103, 8.847, 7.01], [4.046, 0.552, 9.345], [2.461, 4.807, 2.319], [8.674, 6.879, 5.423], [1.772, 3.976, 5.038], [5.117, 3.72, 1.437], [3.841, 1.72, 5.59], [5.251, 8.239, 8.427], [8.763, 7.088, 2.52], [0.079, 7.02, 8.828], [7.682, 9.844, 2.627], [5.912, 6.341, 6.041], [8.184, 5.246, 7.756]]}}, "run_times": ["a learned potential's quench at 7 K/ps in LAMMPS, 4 melts to a run, 4 runs (399 to 402 atoms): 4,401 to 5,748 s each on 4 vCPUs (AMD EPYC).", "a learned potential's quench of 6 small cells in LAMMPS (80 atoms): 212 s on 4 vCPUs (AMD EPYC).", "r²SCAN relaxation, 6 runs (78 to 80 atoms): 26 to 52 s each on 16 vCPUs (Intel Xeon).", "r²SCAN single point, 6 runs (78 to 80 atoms): 6 to 13 s each on 16 vCPUs (Intel Xeon).", "HSE06 single point, 6 runs (78 to 80 atoms): 13 to 38 s each on 16 vCPUs (Intel Xeon)."]}